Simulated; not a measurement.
{"material": "Pm-3m VIr₃(111) on P6₃/mmc BN(0001)", "family": "metals on semiconductors and insulators", "design": {"substrate": "BN", "film": "VIr3", "fit": 1}, "method": "One abrupt interface between two stoichiometric slabs in vacuum, at 0 K, with the film strained to the substrate. Indices are on the axes of each space group's standard setting. Each crystal was relaxed beforehand in r²SCAN+rVV10 in VASP. The learned potential PET-MAD ranked its faces and endings, and with D3 chose the arrangement, and but for magnetic metals and some other magnets set the film's thinning and inner displacements and each slab's far face, which DFT holds as they are. r²SCAN+rVV10 in our DFT code (PAW, 480 eV, dipole correction) relaxed up to 6 Å on each side of the interface, and the same atoms of each slab alone, for up to three pairs of endings. The values are those of the pair with the highest work of separation less the cost of its two cuts, which is the potential's less what the bare slabs gain in DFT. Band edges are those of the unstrained bulk crystals in HSE06, plus any spin–orbit shift from r²SCAN in VASP, lined up by the atoms' potentials in each slab's middle, and followed to the interface along any field there.", "check_against_measurements": {"summary": "The barriers were compared with published measurements on 249 pairs, whatever face was measured and with a pair's two barriers related by its measured gap, and were 0.45 eV off for electrons and 0.53 for holes (root mean square), with the largest misses on wide gaps. Their differences between two substrates under one metal beat predicting none, though for electrons only narrowly without the gaps of over 5 eV, but those between two metals on one substrate didn't: they were 0.44 eV off against 0.38, though 70% of those measured at 0.2 eV or more had the right sign. The works were compared with those of 62 pairs, mostly from liquid drops on ceramics or glass and then raised by 28% (the median by which the solid metals' calculated surface energies exceed their liquids' measured surface tensions), and were 0.76 J/m² too high on average, most of all on nitrides, SiC and diamond, and their differences were worse than predicting none (1.04 against 0.54 J/m²). The dipole is unchecked. Where two metals' barriers were calculated to differ by 0.65 eV or more, the measured difference was typically a third of that, so a ranking of metals is the calculation's, and may not hold in real contacts. The 25 electron barriers that were calculated at 0.6 eV or less, with 1.5 eV or more for holes, were 0.5 eV too low on average. About a fifth of the library was added after this comparison: most of its magnets, ordered alloys and semimetals, every crystal of over 24 atoms, and those with Pr, Nd or a noble gas. Eleven electron barriers with those metals, seven of them Cr's, were then 0.77 eV off, or 0.43 without Cr on BN, which was 2.2 eV too low. Three more were stopped unfinished.", "properties": {"electron barrier": {"bar": "missed, with an error in a change of substrate of 0.63 eV, against a bar of 0.40 and 1.31 for predicting no change", "least_change_taken_as_resolved": "0.65 eV"}, "hole barrier": {"bar": "missed, with an error in a change of substrate of 0.80 eV, against a bar of 0.40 and 1.71 for predicting no change", "least_change_taken_as_resolved": "0.8 eV"}}, "failed": {"a barrier's change between two metals on one substrate": "an error of 0.44 eV, against a bar of 0.40 and 0.38 for predicting no change", "work of separation": "an error in a change of 1.04 J/m², against a bar of 0.45 and 0.54 for predicting no change"}}, "known_limit": "Against measurements of liquid metals on crystals with a gap, this method's works of separation did worse than predicting no change. They are those of ideal, clean faces, and can be many times the measured ones, above all on diamond, SiC and nitrides.", "warnings": ["Nothing tests how far the two crystals would react in time, or whether this interface could be grown. Other faces, endings or oxygen contents can give very different values."], "substrate": {"formula": "BN", "space_group": "P6_3/mmc", "lattice_lengths_A": [2.502, 2.502, 6.471], "face": "(0001)", "cells_in_the_ending": 1, "outer_planes_before_relaxing": "BN, BN at 3.2 Å", "on_the_relaxed_bare_face": "each element's outermost atom lies at a depth of 0.0 Å for B and 0.0 Å for N", "hse06_gap_eV": 5.52, "r2scan_rvv10_gap_without_spin_orbit_coupling_eV": 4.72, "spin_orbit_coupling_included": false, "bare_ionisation_energy_eV": 6.58, "bare_electron_affinity_eV": 1.07}, "film": {"formula": "VIr3", "space_group": "Pm-3m", "lattice_lengths_A": [3.8, 3.8, 3.8], "face": "(111)", "cells_in_the_ending": 1, "outer_planes_before_relaxing": "VIr₃, VIr₃ at 2.2 Å", "on_the_relaxed_bare_face": "each element's outermost atom lies at a depth of 0.0 Å for Ir and 0.1 Å for V", "note": "The lattice lengths are the unstrained crystal's, and the bare levels the strained film's.", "bare_work_function_eV": 5.56}, "fit": "3 cells of VIr₃(111) on 13 of BN(0001), with [11-2] along [7-5-20], in 70.5 Å² and 228 atoms; the film is strained by −3.1% and −3.1% in the plane and +1.2% along its normal", "values": {"electron_barrier_eV": 3.56, "hole_barrier_eV": 1.96, "work_of_separation_J_per_m2": 0.51, "shortest_distance_across_A": 3.46, "interface_dipole_eV": 0.94}, "standard_errors": {}, "definitions": {"electron_barrier_eV": "The substrate's conduction edge less the Fermi level.", "hole_barrier_eV": "The Fermi level less the substrate's valence edge.", "work_of_separation_J_per_m2": "The energy to part the interface into two relaxed slabs, with the film still strained.", "shortest_distance_across_A": "The shortest distance between an atom of the substrate and one of the film.", "interface_dipole_eV": "How far joining raises the film's levels against the substrate's, from where a common vacuum level puts them."}, "search": ["the learned potential PET-MAD, with D3's dispersion, relaxed 32 placings, and has a work of separation of 0.43 J/m² for this one", "BN ends, before relaxing and in one cell of its face, in BN, BN at 3.2 Å", "VIr₃ ends, before relaxing and in one cell of its face, in VIr₃, VIr₃ at 2.2 Å"], "other_endings": [], "bonding": "shortest distance across 3.46 Å (V–N, the film's atom first); contacts within 1.17 times their covalent radii and 0.7 Å of both atoms' shortest: none", "structure": {"cell_A": [[-2.502, 8.668, 0.0], [-6.256, -6.501, 0.0], [0.0, 0.0, 44.8]], "symbols": "B N B N B N B N B N B N B N B N B N B N B N B N B N B N B N B N B N B N B N B N B N B N B N B N B N B N B N B N B N B N B N B N B N B N B N B N B N B N B N B N B N B N B N B N B N B N B N B N B N B N B N B N B N B N B N B N B N B N B N B N B N B N B N B N B N B N B N B N B N B N B N B N B N B N B N B N B N B N V Ir Ir Ir V Ir Ir Ir V Ir Ir Ir V Ir Ir Ir V Ir Ir Ir V Ir Ir Ir V Ir Ir Ir V Ir Ir Ir V Ir Ir Ir V Ir Ir Ir V Ir Ir Ir V Ir Ir Ir V Ir Ir Ir V Ir Ir Ir V Ir Ir Ir V Ir Ir Ir V Ir Ir Ir V Ir Ir Ir", "substrate_atoms": 156, "positions_from_the_learned_potential_A": [[-4.99, -2.89, 6.96], [-3.74, -3.61, 6.96], [-3.76, -3.62, 10.28], [-5.01, -2.9, 10.28], [-5.0, -2.89, 13.65], [-3.75, -3.61, 13.65], [-3.75, -3.61, 16.89], [-5.0, -2.89, 16.89], [-4.99, -2.89, 20.24], [-3.74, -3.61, 20.24], [-3.73, -3.6, 23.62], [-4.98, -2.88, 23.7], [-6.24, -0.72, 6.96], [-4.99, -1.44, 6.96], [-5.01, -1.45, 10.28], [-6.27, -0.73, 10.28], [-6.26, -0.72, 13.65], [-5.0, -1.44, 13.65], [-5.0, -1.44, 16.89], [-6.26, -0.72, 16.89], [-6.24, -0.72, 20.24], [-4.99, -1.44, 20.24], [-4.98, -1.43, 23.62], [-6.23, -0.71, 23.55], [-7.49, 1.44, 6.96], [-6.24, 0.72, 6.96], [-6.27, 0.71, 10.28], [-7.52, 1.44, 10.28], [-7.51, 1.44, 13.65], [-6.26, 0.72, 13.65], [-6.26, 0.72, 16.89], [-7.51, 1.44, 16.89], [-7.49, 1.45, 20.24], [-6.24, 0.73, 20.23], [-6.23, 0.73, 23.54], [-7.48, 1.45, 23.52], [-3.74, -0.72, 6.96], [-2.49, -1.44, 6.96], [-2.51, -1.45, 10.28], [-3.76, -0.73, 10.28], [-3.75, -0.72, 13.65], [-2.5, -1.44, 13.65], [-2.5, -1.44, 16.89], [-3.75, -0.72, 16.89], [-3.74, -0.72, 20.23], [-2.49, -1.44, 20.23], [-2.48, -1.43, 23.56], [-3.73, -0.71, 23.56], [-4.99, 1.44, 6.96], [-3.74, 0.72, 6.96], [-3.76, 0.71, 10.28], [-5.01, 1.44, 10.28], [-5.0, 1.44, 13.65], [-3.75, 0.72, 13.65], [-3.75, 0.72, 16.89], [-5.0, 1.44, 16.89], [-4.99, 1.45, 20.24], [-3.74, 0.73, 20.24], [-3.73, 0.73, 23.53], [-4.98, 1.46, 23.52], [-6.24, 3.61, 6.96], [-4.99, 2.89, 6.96], [-5.01, 2.88, 10.28], [-6.27, 3.6, 10.28], [-6.26, 3.61, 13.65], [-5.0, 2.89, 13.65], [-5.0, 2.89, 16.89], [-6.26, 3.61, 16.89], [-6.24, 3.62, 20.24], [-4.99, 2.9, 20.23], [-4.98, 2.9, 23.53], [-6.23, 3.62, 23.56], [-2.49, 1.44, 6.96], [-1.23, 0.72, 6.96], [-1.26, 0.71, 10.28], [-2.51, 1.44, 10.28], [-2.5, 1.44, 13.65], [-1.25, 0.72, 13.65], [-1.25, 0.72, 16.89], [-2.5, 1.44, 16.89], [-2.49, 1.45, 20.23], [-1.23, 0.73, 20.23], [-1.23, 0.73, 23.54], [-2.48, 1.45, 23.52], [-3.74, 3.61, 6.96], [-2.49, 2.89, 6.96], [-2.51, 2.88, 10.28], [-3.76, 3.6, 10.28], [-3.75, 3.61, 13.65], [-2.5, 2.89, 13.65], [-2.5, 2.89, 16.89], [-3.75, 3.61, 16.89], [-3.74, 3.62, 20.23], [-2.49, 2.9, 20.23], [-2.48, 2.9, 23.53], [-3.73, 3.62, 23.52], [-4.99, 5.78, 6.96], [-3.74, 5.06, 6.96], [-3.76, 5.05, 10.28], [-5.01, 5.77, 10.28], [-5.0, 5.78, 13.65], [-3.75, 5.06, 13.65], [-3.75, 5.06, 16.89], [-5.0, 5.78, 16.89], [-4.99, 5.78, 20.24], [-3.74, 5.06, 20.23], [-3.73, 5.07, 23.53], [-4.98, 5.79, 23.54], [-6.24, -5.06, 6.96], [-7.49, 2.89, 6.96], [-7.52, 2.88, 10.28], [-6.27, -5.07, 10.28], [-6.26, -5.06, 13.65], [-7.51, 2.89, 13.65], [-7.51, 2.89, 16.89], [-6.26, -5.06, 16.89], [-6.24, -5.05, 20.24], [-7.49, 2.89, 20.23], [-7.48, 2.9, 23.56], [-6.23, -5.04, 23.54], [-1.23, 3.61, 6.96], [-6.24, -3.61, 6.96], [-6.27, -3.62, 10.28], [-1.26, 3.6, 10.28], [-1.25, 3.61, 13.65], [-6.26, -3.61, 13.65], [-6.26, -3.61, 16.89], [-1.25, 3.61, 16.89], [-1.24, 3.62, 20.24], [-6.24, -3.61, 20.23], [-6.23, -3.6, 23.62], [-1.23, 3.62, 23.56], [-2.49, 5.78, 6.96], [-7.49, -1.44, 6.96], [-7.52, -1.45, 10.28], [-2.51, 5.77, 10.28], [-2.5, 5.78, 13.65], [-7.51, -1.44, 13.65], [-7.51, -1.44, 16.89], [-2.5, 5.78, 16.89], [-2.49, 5.78, 20.24], [-7.49, -1.44, 20.23], [-7.48, -1.44, 23.56], [-2.48, 5.79, 23.52], [-1.23, -0.72, 6.96], [-2.49, 7.22, 6.96], [-2.51, 7.21, 10.28], [-1.26, -0.73, 10.28], [-1.25, -0.72, 13.65], [-2.5, 7.22, 13.65], [-2.5, 7.22, 16.89], [-1.25, -0.72, 16.89], [-1.23, -0.72, 20.24], [-2.49, 7.23, 20.23], [-2.48, 7.23, 23.52], [-1.23, -0.71, 23.52], [-2.85, -0.71, 37.78], [-5.99, -3.98, 37.84], [-2.2, 1.82, 37.84], [-0.36, 0.04, 37.84], [-0.77, 1.46, 35.77], [-3.9, -1.79, 35.67], [-1.39, -1.07, 35.67], [-3.27, 0.75, 35.67], [-3.69, 2.19, 33.4], [-1.81, 0.38, 33.46], [-4.31, -0.34, 33.46], [-1.19, 2.91, 33.46], [-2.85, -0.71, 31.33], [-5.98, -3.95, 31.23], [-2.23, 1.82, 31.24], [-0.35, 0.02, 31.23], [-0.77, 1.47, 28.88], [-3.89, -1.78, 29.03], [-1.4, -1.06, 29.04], [-3.27, 0.73, 29.05], [-3.69, 2.18, 26.94], [-1.8, 0.39, 26.84], [-4.33, -0.34, 26.83], [-1.19, 2.89, 26.84], [-6.61, 2.91, 37.78], [-3.49, 6.14, 37.84], [-3.46, -3.24, 37.84], [-4.11, 3.65, 37.84], [-4.52, 5.08, 35.77], [-7.65, 1.82, 35.67], [-5.15, 2.55, 35.67], [-4.52, -4.31, 35.67], [-4.94, -2.87, 33.4], [-5.57, 3.99, 33.46], [-5.57, -5.4, 33.46], [-2.44, -2.15, 33.46], [-6.61, 2.91, 31.33], [-3.48, 6.16, 31.23], [-3.48, -3.23, 31.23], [-4.11, 3.63, 31.23], [-4.52, 5.07, 28.88], [-7.65, 1.83, 29.04], [-5.16, 2.55, 29.05], [-4.52, -4.32, 29.04], [-4.94, -2.87, 26.89], [-5.55, 4.0, 26.84], [-5.59, -5.39, 26.83], [-2.43, -2.17, 26.83], [-1.6, 4.35, 37.78], [-4.74, 1.08, 37.84], [-7.21, 0.37, 37.84], [-5.36, -1.41, 37.84], [-5.78, 0.02, 35.77], [-2.65, 3.27, 35.67], [-6.4, -2.51, 35.67], [-2.02, 5.8, 35.67], [-2.44, 7.24, 33.4], [-6.82, -1.07, 33.46], [-3.06, 4.71, 33.46], [-6.19, 1.47, 33.46], [-1.6, 4.35, 31.33], [-4.73, 1.1, 31.23], [-7.23, 0.38, 31.23], [-5.36, -1.42, 31.23], [-5.77, 0.02, 28.88], [-2.64, 3.27, 29.04], [-6.41, -2.51, 29.04], [-2.02, 5.79, 29.04], [-2.44, 7.24, 26.92], [-6.8, -1.05, 26.83], [-3.08, 4.72, 26.84], [-6.18, 1.45, 26.84]], "relaxed_positions_A": [[-4.99, -2.89, 6.96], [-3.74, -3.61, 6.96], [-3.76, -3.62, 10.28], [-5.01, -2.9, 10.28], [-5.0, -2.89, 13.65], [-3.75, -3.61, 13.65], [-3.75, -3.61, 16.89], [-5.0, -2.89, 16.89], [-4.99, -2.88, 20.18], [-3.74, -3.61, 20.18], [-3.73, -3.6, 23.48], [-4.98, -2.88, 23.52], [-6.24, -0.72, 6.96], [-4.99, -1.44, 6.96], [-5.01, -1.45, 10.28], [-6.27, -0.73, 10.28], [-6.26, -0.72, 13.65], [-5.0, -1.44, 13.65], [-5.0, -1.44, 16.89], [-6.26, -0.72, 16.89], [-6.24, -0.72, 20.18], [-4.99, -1.44, 20.18], [-4.98, -1.43, 23.48], [-6.23, -0.71, 23.44], [-7.49, 1.44, 6.96], [-6.24, 0.72, 6.96], [-6.27, 0.71, 10.28], [-7.52, 1.44, 10.28], [-7.51, 1.44, 13.65], [-6.26, 0.72, 13.65], [-6.26, 0.72, 16.89], [-7.51, 1.44, 16.89], [-7.49, 1.45, 20.18], [-6.24, 0.73, 20.18], [-6.23, 0.73, 23.43], [-7.48, 1.45, 23.42], [-3.74, -0.72, 6.96], [-2.49, -1.44, 6.96], [-2.51, -1.45, 10.28], [-3.76, -0.73, 10.28], [-3.75, -0.72, 13.65], [-2.5, -1.44, 13.65], [-2.5, -1.44, 16.89], [-3.75, -0.72, 16.89], [-3.74, -0.72, 20.18], [-2.49, -1.44, 20.18], [-2.48, -1.43, 23.45], [-3.73, -0.71, 23.46], [-4.99, 1.44, 6.96], [-3.74, 0.72, 6.96], [-3.76, 0.71, 10.28], [-5.01, 1.44, 10.28], [-5.0, 1.44, 13.65], [-3.75, 0.72, 13.65], [-3.75, 0.72, 16.89], [-5.0, 1.44, 16.89], [-4.99, 1.45, 20.18], [-3.74, 0.73, 20.18], [-3.73, 0.73, 23.43], [-4.98, 1.46, 23.42], [-6.24, 3.61, 6.96], [-4.99, 2.89, 6.96], [-5.01, 2.88, 10.28], [-6.27, 3.6, 10.28], [-6.26, 3.61, 13.65], [-5.0, 2.89, 13.65], [-5.0, 2.89, 16.89], [-6.26, 3.61, 16.89], [-6.24, 3.62, 20.18], [-4.99, 2.9, 20.18], [-4.98, 2.9, 23.44], [-6.23, 3.62, 23.46], [-2.49, 1.44, 6.96], [-1.23, 0.72, 6.96], [-1.26, 0.71, 10.28], [-2.51, 1.44, 10.28], [-2.5, 1.44, 13.65], [-1.25, 0.72, 13.65], [-1.25, 0.72, 16.89], [-2.5, 1.44, 16.89], [-2.49, 1.45, 20.18], [-1.24, 0.73, 20.18], [-1.23, 0.73, 23.43], [-2.48, 1.45, 23.42], [-3.74, 3.61, 6.96], [-2.49, 2.89, 6.96], [-2.51, 2.88, 10.28], [-3.76, 3.6, 10.28], [-3.75, 3.61, 13.65], [-2.5, 2.89, 13.65], [-2.5, 2.89, 16.89], [-3.75, 3.61, 16.89], [-3.74, 3.62, 20.18], [-2.49, 2.9, 20.18], [-2.48, 2.9, 23.43], [-3.73, 3.62, 23.42], [-4.99, 5.78, 6.96], [-3.74, 5.06, 6.96], [-3.76, 5.05, 10.28], [-5.01, 5.77, 10.28], [-5.0, 5.78, 13.65], [-3.75, 5.06, 13.65], [-3.75, 5.06, 16.89], [-5.0, 5.78, 16.89], [-4.99, 5.78, 20.18], [-3.74, 5.06, 20.18], [-3.73, 5.07, 23.43], [-4.98, 5.79, 23.43], [-6.24, -5.06, 6.96], [-7.49, 2.89, 6.96], [-7.52, 2.88, 10.28], [-6.27, -5.07, 10.28], [-6.26, -5.06, 13.65], [-7.51, 2.89, 13.65], [-7.51, 2.89, 16.89], [-6.26, -5.06, 16.89], [-6.24, -5.05, 20.18], [-7.49, 2.9, 20.18], [-7.48, 2.9, 23.45], [-6.23, -5.05, 23.43], [-1.23, 3.61, 6.96], [-6.24, -3.61, 6.96], [-6.27, -3.62, 10.28], [-1.26, 3.6, 10.28], [-1.25, 3.61, 13.65], [-6.26, -3.61, 13.65], [-6.26, -3.61, 16.89], [-1.25, 3.61, 16.89], [-1.24, 3.62, 20.18], [-6.24, -3.61, 20.18], [-6.23, -3.6, 23.48], [-1.23, 3.62, 23.46], [-2.49, 5.78, 6.96], [-7.49, -1.44, 6.96], [-7.52, -1.45, 10.28], [-2.51, 5.77, 10.28], [-2.5, 5.78, 13.65], [-7.51, -1.44, 13.65], [-7.51, -1.44, 16.89], [-2.5, 5.78, 16.89], [-2.49, 5.78, 20.18], [-7.49, -1.44, 20.18], [-7.48, -1.43, 23.45], [-2.48, 5.79, 23.43], [-1.23, -0.72, 6.96], [-2.49, 7.22, 6.96], [-2.51, 7.21, 10.28], [-1.26, -0.73, 10.28], [-1.25, -0.72, 13.65], [-2.5, 7.22, 13.65], [-2.5, 7.22, 16.89], [-1.25, -0.72, 16.89], [-1.24, -0.72, 20.18], [-2.49, 7.23, 20.18], [-2.48, 7.23, 23.42], [-1.23, -0.71, 23.42], [-2.84, -0.71, 37.87], [-5.99, -3.98, 37.94], [-2.2, 1.82, 37.93], [-0.35, 0.04, 37.94], [-0.76, 1.46, 35.87], [-3.89, -1.79, 35.76], [-1.38, -1.07, 35.76], [-3.26, 0.74, 35.76], [-3.68, 2.18, 33.49], [-1.8, 0.38, 33.55], [-4.31, -0.34, 33.55], [-1.18, 2.91, 33.55], [-2.85, -0.71, 31.38], [-5.98, -3.96, 31.31], [-2.22, 1.82, 31.32], [-0.35, 0.02, 31.31], [-0.79, 1.47, 28.96], [-3.9, -1.79, 29.1], [-1.4, -1.07, 29.12], [-3.27, 0.74, 29.11], [-3.69, 2.19, 27.0], [-1.8, 0.4, 26.91], [-4.34, -0.34, 26.91], [-1.18, 2.89, 26.9], [-6.6, 2.9, 37.87], [-3.48, 6.13, 37.94], [-3.45, -3.24, 37.93], [-4.1, 3.65, 37.94], [-4.52, 5.07, 35.87], [-7.65, 1.82, 35.76], [-5.14, 2.54, 35.76], [-4.52, -4.31, 35.76], [-4.93, -2.87, 33.49], [-5.56, 3.99, 33.55], [-5.56, -5.4, 33.55], [-2.43, -2.15, 33.55], [-6.61, 2.91, 31.38], [-3.48, 6.16, 31.31], [-3.48, -3.23, 31.31], [-4.1, 3.63, 31.31], [-4.54, 5.08, 28.95], [-7.65, 1.82, 29.1], [-5.15, 2.55, 29.13], [-4.52, -4.32, 29.1], [-4.94, -2.87, 26.98], [-5.55, 4.01, 26.9], [-5.6, -5.39, 26.91], [-2.43, -2.17, 26.9], [-1.59, 4.35, 37.87], [-4.73, 1.08, 37.94], [-7.2, 0.37, 37.93], [-5.36, -1.41, 37.94], [-5.77, 0.02, 35.87], [-2.64, 3.26, 35.76], [-6.39, -2.51, 35.76], [-2.01, 5.8, 35.76], [-2.43, 7.24, 33.49], [-6.81, -1.07, 33.55], [-3.05, 4.71, 33.55], [-6.18, 1.46, 33.55], [-1.6, 4.35, 31.38], [-4.73, 1.1, 31.31], [-7.23, 0.38, 31.31], [-5.35, -1.43, 31.31], [-5.79, 0.02, 28.95], [-2.64, 3.27, 29.11], [-6.4, -2.51, 29.12], [-2.02, 5.8, 29.1], [-2.44, 7.24, 26.99], [-6.8, -1.04, 26.9], [-3.09, 4.72, 26.91], [-6.19, 1.44, 26.91]], "largest_force_eV_per_A": 0.027}, "run_times": ["structure search with the learned potential PET-MAD and D3 (228 atoms): 1,411 s on 16 vCPUs (AMD EPYC).", "r²SCAN+rVV10 potentials and edges of a bulk crystal in our DFT code (4 atoms): 3 s on 16 vCPUs (AMD EPYC).", "HSE06 band edges of a bulk crystal in our DFT code (4 atoms): 4 s on 16 vCPUs (AMD EPYC).", "r²SCAN+rVV10 relaxation of a slab in our DFT code, 3 runs (72 to 228 atoms): 29 to 309 s each on 16 vCPUs (AMD EPYC).", "r²SCAN+rVV10 single point of a slab in our DFT code (228 atoms): 175 s on 60 vCPUs (AMD EPYC).", "r²SCAN+rVV10 single point of a slab in our DFT code, 2 runs (72 to 156 atoms): 38 to 155 s each on 16 vCPUs (AMD EPYC, Intel Xeon)."]}